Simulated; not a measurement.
{"formula": "Li2MnPoO6", "space_group": "Pnn2", "property": "band gap", "method": {"name": "HSE06, without phonons or spin–orbit coupling, but for the values that name the coupling", "program": "dft", "known_error": "In our tests on 44 magnetic insulators of 3d metals, HSE06 missed the measured gap, mostly an edge of absorption, by 0.7 eV on average, and was usually too wide."}, "notes": ["Whether the gap is direct is judged in the zone of the magnetic cell, which is twice as large as the crystal's primitive cell and folds its bands.", "Excitations within a partly filled d shell can absorb light far below this gap.", "That is with the moments along c, and is only an estimate, since a magnet's band edges may be other states in the two methods.", "The remaining notes are on the crystal's structure and ground state.", "Nearly all the compounds of Po from which the hull is built are copies of like elements' compounds, so a missing competing phase is likelier than usual.", "r²SCAN can choose the wrong magnetic order, or give one to a crystal that really has none."], "values": {"band_gap_eV": 2.75, "gap_type": "indirect", "least_direct_gap_eV": 2.86, "band_gap_with_spin_orbit_eV": 2.77}, "structure": {"cell": {"a": 4.888, "b": 5.126, "c": 8.425}, "sites": [["Li", "2a", 0, 0, 0], ["Li", "2b", 0, 0.5, 0.3851], ["Mn", "2a", 0, 0, 0.5958], ["Po", "2b", 0, 0.5, 0.7858], ["O", "4c", 0.2044, 0.3092, 0.6015], ["O", "4c", 0.2081, 0.8424, 0.7619], ["O", "4c", 0.2347, 0.8358, 0.4437]], "relaxed_in": "r²SCAN", "starting_structure": "a guess, made by putting other elements into another crystal's structure, with its cell estimated from like compounds, by learned potentials and a fit to DFT's volumes"}, "ground_state": {"method": "r²SCAN", "program": "dft", "energy_above_hull_meV_per_atom": 97, "band_gap_eV": 1.66, "band_gap_with_spin_orbit_eV": 1.68, "magnetic_order": "antiferromagnetic"}, "notes_on_the_results": {"notes": ["The gap with spin–orbit coupling is HSE06's, plus the 0.02 eV that the coupling adds to the gap in r²SCAN on this structure."]}, "run_times": {"this_property": ["HSE06 single point with band energies (40 atoms, 3×3×3 k-mesh, bands at 5 k-points, spin-polarised): 2.2 min on 32 vCPUs (Intel Xeon)."]}}